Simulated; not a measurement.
{"reaction": "MoCl5 + SiH(CH3)3 → MoHCl4 + SiCl(CH3)3", "what": "Exchange of ligands in the gas: Cl on Mo changes places with H on the Si of SiH(CH3)3.", "about": "One reaction of two uncharged molecules in the gas. The first is a precursor for atomic layer or chemical vapour deposition, a fragment of one or the product of its earlier exchanges, and the other a co-reactant, etchant, by-product or radical that it may meet. Such reactions run where doses overlap, and are only analogues of those on a surface. The reaction was listed by rule, so the same pair may react faster in another way, and its molecules may never have been made. Each is taken as a monomer, though some, such as BH3 and many of Al's, dimerise. Formulas show which atoms are joined, and no multiple bonds.", "method": {"program": "PySCF 2.15.1, in Gaussian basis sets with density fitting. Elements beyond Kr have scalar-relativistic core potentials, and lighter ones no relativity.", "search": "The learned potential OrbMol-v2 searched each molecule's shapes, conformers and spins. It sought the path from random guesses with the bonds half made, and by drawing the free molecules together, and followed each saddle down on both sides. Isomers of one complex are taken to interconvert freely.", "structures": "The lowest few forms of each molecule and the lowest path's saddles were relaxed in ωB97X-D3(BJ), in def2-TZVP with def2-SVP on C and H. So were that path's intermediates, and the reactants' complex and the deepest one where the potential binds them by over 34 kJ/mol, in one whole spin. That functional also gave the harmonic vibrations (by finite differences), the dipoles, the Mayer bond orders and the Hirshfeld charges, whose free atoms are spherical, spin-restricted Hartree–Fock ones.", "energies": "Single points on those structures in def2-TZVPD, with no counterpoise correction. ωB97M-V is the main method, and each molecule has the spin that is lowest in it. Open shells are unrestricted, and so is a singlet saddle, pair's complex or molecule with a partly filled d shell, where ωB97X-D3(BJ) finds that lower. Those states were tested for stability only in that functional, from which the others start. The d⁰ molecules of Cr, Ru and Os were tested too, unless a doubt says otherwise, but are taken as open shells only where all four functionals prefer that by 8 kJ/mol or more, since exact exchange favours it. Other singlet molecules are restricted and untested. r²SCAN has no exact exchange, and usually puts barriers too low. Spin–orbit coupling is left out, but for the levels of free O, OH and halogen atoms, which are from separate first-order PBE0 runs in our DFT code.", "CCSD(T)": "On restricted Hartree–Fock orbitals with a frozen core, in def2-TZVPP, plus MP2's change on going to def2-QZVPP. It isn't extrapolated to a complete basis. Transition metals' outer s and p shells, and the d shells of Ga to Br and In to I, are correlated in these valence bases with no counterpoise correction, which overbinds their saddles and complexes (by up to 26 kJ/mol, or 39%, in a few tests in MP2).", "thermal_terms": "Ideal gases at 1 bar, of rigid rotors with unscaled harmonic vibrations, each in one conformer. The entropy of modes under about 100 cm⁻¹ is damped by Grimme's formula. All the methods share these terms.", "rates": "Transition-state theory from the free reactants over each saddle, with Eckart's tunnelling. That is in series with their meeting, as hard spheres 5 Å across, and with the products' parting, by detailed balance with such a meeting (or for a single product, with its falling apart at kT/h). They're forward rates, in the limit of high pressure, with any complex in a steady state. An error of 10 kJ/mol changes one eightfold at 300 °C. The shared entropies' error can be tenfold too, and isn't in the spread."}, "known_errors": ["Against measurements on small molecules, ωB97M-V missed three of our five marks. Its reaction enthalpies are off by 7 kJ/mol on average (8%) in 27 cases with no transition metal, which passed, and by 20 (24%) in 14 with one, which missed. Its 16 rates of abstraction are off threefold on average, which passed. Its 12 other rates are off twentyfold, and their changes between like cases by 106%, which missed. The worst are its only two of transition metals: Ti(NMe2)4 with NH3 is ten million times too slow, for no known reason, and Fe(CO)4 with H2, which changes spin, 20,000 times too fast. Its 20 activation energies are off by 7 kJ/mol (42%), which missed. In that order CCSD(T), which lacks that Ti case, is off by 6%, 16%, elevenfold, eightfold and 21%. Four more cases have no calculated rate. Nearly all the rates are of silanes and germanes, and none is of Mo, W, Ru, Rh or Ir, nor of an exchange between centres, a silylation, an addition to an oxo or a transfer of O.", "In 47 random cases with a rate, most of them small, a separate search from other random starts gave one over ten times higher in 1 (2%), by 300,000 times, and over ten times lower in 2.", "DFT refines only the potential's lowest saddle for a stage, unless that fails. "], "molecules": {"MoCl5": {"spin": "doublet", "reacting_bonds": ["Mo–Cl 2.28 Å, order 1.13"], "charges_e": ["Mo +0.65"], "dipole_D": 1.23, "symmetry_number": 2}, "SiH(CH3)3": {"spin": "singlet", "reacting_bonds": ["Si–H 1.49 Å, order 0.94"], "charges_e": ["Si +0.36"], "dipole_D": 0.64, "symmetry_number": 3}, "MoHCl4": {"spin": "doublet", "reacting_bonds": ["Mo–H 1.64 Å, order 0.92"], "charges_e": ["Mo +0.61"], "dipole_D": 0.03, "symmetry_number": 2}, "SiCl(CH3)3": {"spin": "singlet", "reacting_bonds": ["Si–Cl 2.08 Å, order 1.09"], "charges_e": ["Si +0.39"], "dipole_D": 2.32, "symmetry_number": 3}}, "reaction_enthalpy_at_298_K_kJ_mol": {"ωB97M-V": -70.1, "PW6B95-D3(BJ)": -52.8, "PBE0-D3(BJ)": -57.3, "r²SCAN-D4": -45.9, "CCSD(T)": -56.8, "range": "24.2 kJ/mol, 43% of their mean size", "signs": "agree"}, "of_which_zero_point_kJ_mol": 0.0, "reaction_entropy_at_298_K_J_mol_K": 12.5, "ωB97M-V_reaction_free_energy_at_1_bar_kJ_mol": {"100 °C": -74.6, "200 °C": -75.6, "300 °C": -76.6, "400 °C": -77.5}, "paths": [{"whole_spin": "doublet", "tries": 128, "path": "The lowest found. A lower one may exist.", "stages": [{"saddle_between": "the reactants' complex and the products' complex, by descents on the potential, whose saddle is like this one", "imaginary_mode_cm-1": "140i", "enthalpy_over_the_free_reactants_at_298_K_kJ_mol": {"ωB97M-V": 12.0, "PW6B95-D3(BJ)": 11.0, "PBE0-D3(BJ)": 8.3, "r²SCAN-D4": 19.2, "range": "10.9 kJ/mol, 86% of their mean size", "signs": "agree"}, "of_which_zero_point_kJ_mol": 4.1, "entropy_at_298_K_J_mol_K": -179.0, "parting": ["Mo–Cl 2.48 Å, order 0.72", "Si–H 1.66 Å, order 0.33"], "forming": ["Mo–H 1.72 Å, order 0.55", "Si–Cl 2.61 Å, order 0.37"], "other_bonds_between_the_two": ["Mo–Si 3.23 Å, order 0.19"], "charge_on_the_first_reactants_atoms_e": -0.15, "spin_on_them": 1.01, "structure_Å": "Mo 0.00 0.00 0.00; Cl 1.97 0.00 -1.14; Cl 1.12 0.66 2.11; Cl -1.56 -1.24 1.11; Cl -0.66 2.11 0.11; Cl -1.00 -0.66 -1.91; C 0.92 -2.03 3.62; H 1.13 -3.04 4.01; H -0.17 -1.92 3.51; H 1.28 -1.28 4.33; Si 1.75 -1.87 1.97; H 0.90 -1.31 0.66; C 3.52 -1.34 1.90; H 3.76 -0.60 2.68; H 4.16 -2.23 2.02; H 3.74 -0.89 0.92; C 1.56 -3.49 1.05; H 2.09 -4.28 1.61; H 1.99 -3.44 0.04; H 0.50 -3.78 0.97"}], "lowest_complexes_found": [{"what": "the products' complex", "enthalpy_over_the_free_reactants_at_298_K_kJ_mol": {"ωB97M-V": -96.5, "PW6B95-D3(BJ)": -82.0, "PBE0-D3(BJ)": -84.9, "r²SCAN-D4": -68.6, "range": "27.9 kJ/mol, 34% of their mean size", "signs": "agree"}, "entropy_at_298_K_J_mol_K": -163.9, "parting": ["Mo–Cl 2.72 Å, order 0.39", "Si–H 2.83 Å, order 0.00"], "forming": ["Mo–H 1.64 Å, order 0.90", "Si–Cl 2.13 Å, order 0.89"], "charge_on_the_first_reactants_atoms_e": -0.19, "spin_on_them": 1.02}, {"what": "the reactants' complex", "enthalpy_over_the_free_reactants_at_298_K_kJ_mol": {"ωB97M-V": -40.3, "PW6B95-D3(BJ)": -45.8, "PBE0-D3(BJ)": -46.6, "r²SCAN-D4": -40.4, "range": "6.3 kJ/mol, 15% of their mean size", "signs": "agree"}, "entropy_at_298_K_J_mol_K": -161.4, "parting": ["Mo–Cl 2.29 Å, order 1.08", "Si–H 1.52 Å, order 0.57"], "forming": ["Mo–H 1.90 Å, order 0.27", "Si–Cl 3.52 Å, order 0.03"], "other_bonds_between_the_two": ["Mo–Si 3.39 Å, order 0.15"], "charge_on_the_first_reactants_atoms_e": -0.14, "spin_on_them": 1.0}]}], "rates": {"°C": [100, 200, 300, 400], "log10_rate_constant_cm3_per_molecule_and_s": {"ωB97M-V": [-17.5, -17.1, -16.7, -16.5], "PW6B95-D3(BJ)": [-17.4, -17.0, -16.7, -16.4], "PBE0-D3(BJ)": [-17.0, -16.7, -16.4, -16.2], "r²SCAN-D4": [-18.5, -17.9, -17.4, -17.1], "range": [1.5, 1.2, 1.0, 0.9]}, "ωB97M-V_log10_chance_per_collision": [-8.0, -7.6, -7.3, -7.1], "ωB97M-V_limited_at_300_°C_by": "a saddle", "ωB97M-V_tunnelling_factor_at_the_highest_saddle": [1.0, 1.0, 1.0, 1.0]}, "run_times": ["search over shapes, conformers and spins, with the learned potential OrbMol-v2, 4 runs (6 to 14 atoms): 17 to 29 s each on 4 vCPUs (AMD EPYC, Intel Xeon).", "ωB97X-D3(BJ) relaxations and vibrations, and single points in four functionals, in PySCF, 2 runs (6 atoms): 811 to 1,621 s each on 16 vCPUs (AMD EPYC).", "ωB97X-D3(BJ) relaxations and vibrations, and single points in four functionals, in PySCF (14 atoms): 213 s on 4 vCPUs (AMD EPYC).", "ωB97X-D3(BJ) relaxations and vibrations, and single points in four functionals, in PySCF (14 atoms): 279 s on 8 vCPUs (Intel Xeon).", "search for a reaction's path, with the learned potential OrbMol-v2, 2 runs (20 atoms): 569 to 1,023 s each on 16 vCPUs (AMD EPYC).", "ωB97X-D3(BJ) saddle search and vibrations, and single points in four functionals, in PySCF (20 atoms): 3,447 s on 16 vCPUs (AMD EPYC).", "ωB97X-D3(BJ) relaxation of a complex, its vibrations, and single points in four functionals, in PySCF, 2 runs (20 atoms): 3,408 to 3,993 s each on 16 vCPUs (AMD EPYC).", "CCSD(T) in a triple-zeta basis, and MP2 in that and a quadruple-zeta one, in PySCF, 3 runs (6 to 14 atoms): 504 to 2,445 s each on 16 vCPUs (AMD EPYC).", "CCSD(T) in a triple-zeta basis, and MP2 in that and a quadruple-zeta one, in PySCF (14 atoms): 525 s on 8 vCPUs (Intel Xeon)."]}